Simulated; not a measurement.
{"reaction": "Al(C2H5)3 + HI → Al(C2H5)2I + C2H6", "what": "Protolysis in the gas: the I of HI takes the place of C2H5 on Al, and that leaves with its H.", "about": "One reaction of two uncharged molecules in the gas. The first is a precursor for atomic layer or chemical vapour deposition, a fragment of one or the product of its earlier exchanges, and the other a co-reactant, etchant, by-product or radical that it may meet. Such reactions run where doses overlap, and are only analogues of those on a surface. The reaction was listed by rule, so the same pair may react faster in another way, and its molecules may never have been made. Each is taken as a monomer, though some, such as BH3 and many of Al's, dimerise. Formulas show which atoms are joined, and no multiple bonds.", "method": {"program": "PySCF 2.15.1, in Gaussian basis sets with density fitting. Elements beyond Kr have scalar-relativistic core potentials, and lighter ones no relativity.", "search": "The learned potential OrbMol-v2 searched each molecule's shapes, conformers and spins. It sought the path from random guesses with the bonds half made, and by drawing the free molecules together, and followed each saddle down on both sides. Isomers of one complex are taken to interconvert freely.", "structures": "The lowest few forms of each molecule and the lowest path's saddles were relaxed in ωB97X-D3(BJ), in def2-TZVP with def2-SVP on C and H. So were that path's intermediates, and the reactants' complex and the deepest one where the potential binds them by over 34 kJ/mol, in one whole spin. That functional also gave the harmonic vibrations (by finite differences), the dipoles, the Mayer bond orders and the Hirshfeld charges, whose free atoms are spherical, spin-restricted Hartree–Fock ones.", "energies": "Single points on those structures in def2-TZVPD, with no counterpoise correction. ωB97M-V is the main method, and each molecule has the spin that is lowest in it. Open shells are unrestricted, and so is a singlet saddle, pair's complex or molecule with a partly filled d shell, where ωB97X-D3(BJ) finds that lower. Those states were tested for stability only in that functional, from which the others start. The d⁰ molecules of Cr, Ru and Os were tested too, unless a doubt says otherwise, but are taken as open shells only where all four functionals prefer that by 8 kJ/mol or more, since exact exchange favours it. Other singlet molecules are restricted and untested. r²SCAN has no exact exchange, and usually puts barriers too low. Spin–orbit coupling is left out, but for the levels of free O, OH and halogen atoms, which are from separate first-order PBE0 runs in our DFT code.", "CCSD(T)": "On restricted Hartree–Fock orbitals with a frozen core, in def2-TZVPP, plus MP2's change on going to def2-QZVPP. It isn't extrapolated to a complete basis. Transition metals' outer s and p shells, and the d shells of Ga to Br and In to I, are correlated in these valence bases with no counterpoise correction, which overbinds their saddles and complexes (by up to 26 kJ/mol, or 39%, in a few tests in MP2).", "thermal_terms": "Ideal gases at 1 bar, of rigid rotors with unscaled harmonic vibrations, each in one conformer. The entropy of modes under about 100 cm⁻¹ is damped by Grimme's formula. All the methods share these terms.", "rates": "Transition-state theory from the free reactants over each saddle, with Eckart's tunnelling. That is in series with their meeting, as hard spheres 5 Å across, and with the products' parting, by detailed balance with such a meeting (or for a single product, with its falling apart at kT/h). They're forward rates, in the limit of high pressure, with any complex in a steady state. An error of 10 kJ/mol changes one eightfold at 300 °C. The shared entropies' error can be tenfold too, and isn't in the spread."}, "known_errors": ["Against measurements on small molecules, ωB97M-V missed three of our five marks. Its reaction enthalpies are off by 7 kJ/mol on average (8%) in 27 cases with no transition metal, which passed, and by 20 (24%) in 14 with one, which missed. Its 16 rates of abstraction are off threefold on average, which passed. Its 12 other rates are off twentyfold, and their changes between like cases by 106%, which missed. The worst are its only two of transition metals: Ti(NMe2)4 with NH3 is ten million times too slow, for no known reason, and Fe(CO)4 with H2, which changes spin, 20,000 times too fast. Its 20 activation energies are off by 7 kJ/mol (42%), which missed. In that order CCSD(T), which lacks that Ti case, is off by 6%, 16%, elevenfold, eightfold and 21%. Four more cases have no calculated rate. Nearly all the rates are of silanes and germanes, and none is of Mo, W, Ru, Rh or Ir, nor of an exchange between centres, a silylation, an addition to an oxo or a transfer of O.", "In 47 random cases with a rate, most of them small, a separate search from other random starts gave one over ten times higher in 1 (2%), by 300,000 times, and over ten times lower in 2.", "DFT refines only the potential's lowest saddle for a stage, unless that fails. "], "molecules": {"Al(C2H5)3": {"spin": "singlet", "reacting_bonds": ["Al–C 1.96 Å, order 1.03"], "charges_e": ["Al +0.57"], "dipole_D": 0.0, "symmetry_number": 3}, "HI": {"spin": "singlet", "reacting_bonds": ["H–I 1.61 Å, order 0.99"], "dipole_D": 0.51, "symmetry_number": 1}, "Al(C2H5)2I": {"spin": "singlet", "reacting_bonds": ["Al–I 2.47 Å, order 1.15"], "charges_e": ["Al +0.51"], "dipole_D": 2.23, "symmetry_number": 2}, "C2H6": {"spin": "singlet", "reacting_bonds": ["H–C 1.10 Å, order 0.98"], "dipole_D": 0.0, "symmetry_number": 6}}, "reaction_enthalpy_at_298_K_kJ_mol": {"ωB97M-V": -171.4, "PW6B95-D3(BJ)": -178.6, "PBE0-D3(BJ)": -176.4, "r²SCAN-D4": -175.8, "CCSD(T)": -175.9, "range": "7.2 kJ/mol, 4% of their mean size", "signs": "agree"}, "of_which_zero_point_kJ_mol": 16.8, "reaction_entropy_at_298_K_J_mol_K": 0.5, "ωB97M-V_reaction_free_energy_at_1_bar_kJ_mol": {"100 °C": -171.8, "200 °C": -172.1, "300 °C": -172.2, "400 °C": -172.2}, "paths": [{"whole_spin": "singlet", "tries": 208, "path": "The lowest found. A lower one may exist.", "stages": [{"saddle_between": "the reactants' complex and the products' complex, by descents on the potential, whose saddle is like this one", "imaginary_mode_cm-1": "386i", "enthalpy_over_the_free_reactants_at_298_K_kJ_mol": {"ωB97M-V": -3.9, "PW6B95-D3(BJ)": -12.7, "PBE0-D3(BJ)": -21.5, "r²SCAN-D4": -23.0, "CCSD(T)": -7.0, "range": "19.1 kJ/mol, 140% of their mean size", "signs": "agree"}, "of_which_zero_point_kJ_mol": 4.4, "entropy_at_298_K_J_mol_K": -150.3, "parting": ["Al–C 2.02 Å, order 0.87", "H–I 1.71 Å, order 0.72"], "forming": ["Al–I 2.90 Å, order 0.36", "H–C 1.82 Å, order 0.11"], "charge_on_the_first_reactants_atoms_e": -0.09, "structure_Å": "Al 0.00 0.00 0.00; C 1.76 0.08 0.85; H 1.65 -0.16 1.93; H 2.37 -0.74 0.44; C 2.49 1.42 0.68; H 3.48 1.43 1.16; H 1.91 2.25 1.10; H 2.65 1.66 -0.39; C -0.22 1.15 -1.65; H 0.55 0.59 -2.23; H 0.18 2.19 -1.65; C -1.57 1.07 -2.36; H -2.36 1.60 -1.80; H -1.54 1.52 -3.37; H -1.90 0.03 -2.47; C -1.25 -1.50 0.15; H -2.27 -1.15 -0.09; H -1.00 -2.24 -0.64; C -1.22 -2.17 1.52; H -1.92 -3.02 1.60; H -0.21 -2.56 1.76; H -1.48 -1.46 2.33; I -1.42 2.03 1.52; H -0.80 1.82 -0.06"}]}], "rates": {"°C": [100, 200, 300, 400], "log10_rate_constant_cm3_per_molecule_and_s": {"ωB97M-V": [-13.8, -13.7, -13.6, -13.6], "PW6B95-D3(BJ)": [-12.5, -12.7, -12.8, -12.8], "PBE0-D3(BJ)": [-11.3, -11.7, -12.0, -12.2], "r²SCAN-D4": [-11.1, -11.6, -11.9, -12.0], "CCSD(T)": [-13.3, -13.3, -13.3, -13.3], "range": [2.7, 2.1, 1.7, 1.6]}, "ωB97M-V_log10_chance_per_collision": [-4.2, -4.2, -4.2, -4.1], "ωB97M-V_limited_at_300_°C_by": "a saddle", "ωB97M-V_tunnelling_factor_at_the_highest_saddle": [0.89, 0.9, 0.91, 0.92]}, "doubts": ["Some of these results are doubtful; see the notes after them."], "notes_on_the_results": {"doubts": ["Its highest saddle lies below the free reactants in electronic energy, where transition-state theory overstates the rate. No barrier was sought on the way into the complex before it."]}, "run_times": ["search over shapes, conformers and spins, with the learned potential OrbMol-v2, 4 runs (2 to 22 atoms): 7 to 98 s each on 4 vCPUs (AMD EPYC, Intel Xeon).", "ωB97X-D3(BJ) relaxations and vibrations, and single points in four functionals, in PySCF, 2 runs (16 to 22 atoms): 534 to 856 s each on 8 vCPUs (AMD EPYC).", "ωB97X-D3(BJ) relaxations and vibrations, and single points in four functionals, in PySCF, 2 runs (2 to 8 atoms): 11 to 34 s each on 4 vCPUs (AMD EPYC).", "search for a reaction's path, with the learned potential OrbMol-v2, 2 runs (24 atoms): 864 to 867 s each on 16 vCPUs (AMD EPYC).", "ωB97X-D3(BJ) saddle search and vibrations, and single points in four functionals, in PySCF (24 atoms): 1,661 s on 8 vCPUs (Intel Xeon).", "CCSD(T) in a triple-zeta basis, and MP2 in that and a quadruple-zeta one, in PySCF, 2 runs (22 to 24 atoms): 1,993 to 8,396 s each on 32 vCPUs (AMD EPYC).", "CCSD(T) in a triple-zeta basis, and MP2 in that and a quadruple-zeta one, in PySCF, 2 runs (2 to 8 atoms): 5 to 32 s each on 4 vCPUs (AMD EPYC, Intel Xeon).", "CCSD(T) in a triple-zeta basis, and MP2 in that and a quadruple-zeta one, in PySCF (16 atoms): 2,051 s on 16 vCPUs (AMD EPYC)."]}